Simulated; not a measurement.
{"solid": "Co23B6", "about": "A crystal that was tested as a rival to conductors in their atomic layer deposition. It may be unstable, or no solid at these temperatures. It was relaxed from a database's structure, with no shaking. No other forms were searched, so this needn't be the lowest or the usual one.", "method": "Plane-wave PAW DFT, with no Hubbard U or spin–orbit coupling. rev-vdW-DF2 made the structures, and the other functionals are single points on those. Each energy had a search for lower electronic states, and is extrapolated to no smearing. optB88-vdW is close kin to rev-vdW-DF2, so their agreement shows little, and RPBE has no dispersion, which leaves layered and molecular crystals strained or unbound. Every functional's thermal terms come from rev-vdW-DF2's harmonic phonons (by phonopy), at a fixed volume, with no electronic, magnetic or configurational entropy. Melting, sublimation and other changes of phase are ignored.", "lab_check": "This sort of solid hasn't been checked against measurements here.", "formation_in_eV_an_atom": {"from": "solid Co and α-boron", "static_energy": {"rev-vdW-DF2": -0.147, "r²SCAN+rVV10": -0.111, "optB88-vdW": -0.13, "RPBE": -0.137}, "agreement_on_that": "The methods agree on the sign, and range over 0.04 eV an atom, or 27% of their mean.", "enthalpy_at_298_K": {"rev-vdW-DF2": -0.152, "r²SCAN+rVV10": -0.117, "optB88-vdW": -0.135, "RPBE": -0.143}, "free_energy_at_200_°C": {"rev-vdW-DF2": -0.155, "r²SCAN+rVV10": -0.12, "optB88-vdW": -0.138, "RPBE": -0.146}, "free_energy_at_300_°C": {"rev-vdW-DF2": -0.156, "r²SCAN+rVV10": -0.121, "optB88-vdW": -0.139, "RPBE": -0.147}, "free_energy_at_400_°C": {"rev-vdW-DF2": -0.157, "r²SCAN+rVV10": -0.122, "optB88-vdW": -0.14, "RPBE": -0.148}}, "in_rev-vdW-DF2": {"space_group": "Fm-3m (225)", "volume_in_Å³_an_atom": 9.58, "shortest_distances_in_Å": {"B–B": 3.271, "B–Co": 2.058, "Co–Co": 2.333}, "structure": {"cell": {"a_Å": 7.324, "b_Å": 7.324, "c_Å": 7.324, "alpha": 60.0, "beta": 60.0, "gamma": 60.0}, "fractional_positions": "Co 0.8800 0.8800 0.3599; Co 0.1625 0.5000 0.5000; Co 0.5000 0.1625 0.5000; Co 0.8800 0.3599 0.8800; Co 0.5000 0.1625 0.8375; Co 0.7500 0.7500 0.7500; Co 0.5000 0.8375 0.5000; Co 0.5000 0.8375 0.1625; Co 0.3599 0.8800 0.8800; Co 0.5000 0.5000 0.8375; Co 0.1200 0.1200 0.1200; Co 0.1200 0.6401 0.1200; Co 0.8375 0.1625 0.5000; Co 0.1625 0.5000 0.8375; Co 0.8800 0.8800 0.8800; Co 0.5000 0.5000 0.1625; Co 0.8375 0.5000 0.5000; Co 0.6401 0.1200 0.1200; Co 0.8375 0.5000 0.1625; Co 0.1625 0.8375 0.5000; Co 0.1200 0.1200 0.6401; Co 0.5000 0.5000 0.5000; Co 0.2500 0.2500 0.2500; B 0.7767 0.2233 0.2233; B 0.2233 0.2233 0.7767; B 0.2233 0.7767 0.7767; B 0.2233 0.7767 0.2233; B 0.7767 0.2233 0.7767; B 0.7767 0.7767 0.2233"}, "phonons": {"atoms_in_the_supercell": 116, "highest_in_cm⁻¹_with_no_LO–TO_splitting": 576, "zero_point_energy_in_eV_an_atom": 0.051, "entropy_at_298_K_in_J/K_a_mole_of_formula_units": 671.3}}, "moments_in_μB": {"rev-vdW-DF2": {"largest_on_an_atom": 1.9, "net_a_formula_unit": 27.89}, "r²SCAN+rVV10": {"largest_on_an_atom": 2.12, "net_a_formula_unit": 34.28}, "optB88-vdW": {"largest_on_an_atom": 1.89, "net_a_formula_unit": 27.71}, "RPBE": {"largest_on_an_atom": 1.93, "net_a_formula_unit": 28.43}}, "doubts": ["Only collinear magnetic orders that fit this cell were searched.", "Some of these results are doubtful; see the notes after them."], "notes_on_the_results": {"doubts": ["In rev-vdW-DF2 the search couldn't confirm that its electronic state is the lowest.", "In r²SCAN+rVV10 the search couldn't confirm that its electronic state is the lowest.", "In optB88-vdW the search couldn't confirm that its electronic state is the lowest.", "In RPBE the search couldn't confirm that its electronic state is the lowest."]}, "run_times": ["rev-vdW-DF2 relaxation of a crystal (29 atoms): 15 s on 16 vCPUs (AMD EPYC).", "rev-vdW-DF2 single point, with a search for lower electronic states (29 atoms): 162 s on 16 vCPUs (AMD EPYC).", "r²SCAN+rVV10 single point, with a search for lower electronic states (29 atoms): 281 s on 16 vCPUs (AMD EPYC).", "optB88-vdW single point, with a search for lower electronic states (29 atoms): 135 s on 16 vCPUs (AMD EPYC).", "RPBE single point, with a search for lower electronic states (29 atoms): 163 s on 16 vCPUs (AMD EPYC).", "rev-vdW-DF2 forces for phonopy's finite displacements, in the DFT code (116 atoms): 1,190 s on 16 vCPUs (AMD EPYC)."]}